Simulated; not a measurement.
{"material": "perovskite BaTiO₃ with 2 K for Ba and 2 Nb for Ti in 8 formula units, with its cations in a quasi-random order, stress-free", "wanted": "its energy against competing phases", "series": ["perovskite ATiO₃ with 2 K for A and 2 Nb for Ti in 8 formula units, with its cations in a quasi-random order, stress-free: A changes", "perovskite BaTiO₃ with 2 K for Ba and 2 M for Ti in 8 formula units, with its cations in a quasi-random order, stress-free: M changes", "perovskite BaTiO₃ with 2 K for Ba in 8 formula units, made neutral, with its cations in a quasi-random order, stress-free: what makes it neutral changes", "perovskite BaTiO₃ with n times 1 K for Ba and 1 Nb for Ti, with its cations in a quasi-random order, stress-free: the share changes", "perovskite BaTiO₃ with 2 M for Ba and 2 Nb for Ti in 8 formula units, with its cations in a quasi-random order, stress-free: M changes"], "method": "Plane-wave PAW DFT in VASP 6.6.1 (a patched build, r10), at 0 K and without spin, in a neutral periodic cell, Ba₆K₂Ti₆Nb₂O₂₄. It has a cutoff of 600 eV, mostly the GW potentials, a correction for Pulay stress, and 8 k-points, moved a quarter of a step off Γ. Its cations' order is the one in that cell whose pair correlations are nearest to a random alloy's. The learned potential PET-MAD searched for distortions from 34 shaken starts, and PBEsol relaxed its lowest 3 minima and went on from the lowest. As the cell repeats, its added K and Nb atoms form endless rows of sites under 4 Å apart. Each functional relaxed the atoms and the lattice itself, and went on downhill wherever a vibration at Γ was unstable, alone or with a strain, whose stiffness was taken from the learned potential. So only distortions with this cell's period were tried. Each other phase has its own search and relaxations, in a cell and on a k-mesh of its own. HSE06's energies are for the r²SCAN+rVV10 structures, as PBEsol's on a fine k-mesh plus the hybrid's change from it on a coarse one.", "definitions": "A formula unit is that of the undoped host, BaTiO₃, with its share of any added or missing atoms. Energies have no zero-point or thermal part, and no surfaces. A cell's framework is the bonds of the cations on Ti's sites, up to 1.3 times each one's mean length. The cell counts as its phase while it keeps most of the ideal framework's bonds, gains few others, and keeps roughly its shape, so it may be tilted, distorted, or rebuilt around a dopant. Coordinations are Hoppe's effective ones. Other compounds of these elements, which weren't tried, may lie lower.", "known_errors": ["These energies have no check against measurements for such oxides.", "In four cases, finer k-meshes moved these energies by up to 1.5 meV per formula unit (6% of that difference), and HSE06's by up to 4 meV (1% of that one).", "A doped cell is one arrangement, and not an average over them. So the arrangement, and the cell's shape, can decide the sign of a change, and of a trend with the share.", "The learned potential slightly favours polar forms. Of the first 135 cells that were searched again from another seed, two ended lower, by 1 and 4 meV per formula unit. "], "a_formula_unit_could_split_into": {"perovskite BaTiO₃": 0.75, "perovskite KNbO₃": 0.25}, "its energy over the compounds into which it could split, in meV per formula unit": {"r²SCAN+rVV10": 40.9, "PBEsol": 32.7, "LDA": 39.0, "HSE06": 35.6, "methods_agree_on_the_sign": "yes"}, "each_phase_in_r²SCAN+rVV10": {"perovskite": {"space_group": "Cm", "a_b_c_A": [4.046, 3.992, 3.992], "volume_per_formula_unit_A3": 64.47, "mean_bond_A_and_coordination": {"K": [2.847, 11.9], "Ba": [2.825, 11.8], "Ti": [1.942, 4.9], "Nb": [1.989, 5.8]}, "framework's_bonds": {"ideal": 48, "lost": 0, "new": 0}, "largest_shift_from_an_ideal_site_A": 0.23, "HSE06_gap_eV": 3.44}, "perovskite BaTiO₃": {"space_group": "R3m", "a_b_c_A": [4.005, 4.005, 4.007], "volume_per_formula_unit_A3": 64.27, "mean_bond_A_and_coordination": {"Ba": [2.829, 11.9], "Ti": [1.952, 5.1]}, "framework's_bonds": {"ideal": 24, "lost": 0, "new": 0}, "largest_shift_from_an_ideal_site_A": 0.19, "HSE06_gap_eV": 3.87}, "perovskite KNbO₃": {"space_group": "R3m", "a_b_c_A": [4.007, 4.007, 4.006], "volume_per_formula_unit_A3": 64.34, "mean_bond_A_and_coordination": {"K": [2.828, 11.8], "Nb": [1.969, 5.4]}, "framework's_bonds": {"ideal": 24, "lost": 0, "new": 0}, "largest_shift_from_an_ideal_site_A": 0.18, "HSE06_gap_eV": 3.57}}, "run_times": ["a search with the learned potential PET-MAD, 3 runs (20 to 40 atoms): 81 to 168 s each on 16 vCPUs (AMD EPYC, Intel Xeon).", "PBEsol relaxation in VASP, 4 runs (40 atoms): 440 to 539 s each on 32 vCPUs (AMD EPYC, Intel Xeon).", "PBEsol forces on displaced atoms in VASP, 4 runs (40 atoms): 1,377 to 2,438 s each on 32 vCPUs (AMD EPYC, Intel Xeon).", "r²SCAN+rVV10 relaxation in VASP, 2 runs (40 atoms): 1,098 to 1,420 s each on 32 vCPUs (AMD EPYC).", "PBEsol permittivity and Born charges by perturbation theory in VASP, 2 runs (40 atoms): 1,581 to 2,136 s each on 32 vCPUs (AMD EPYC, Intel Xeon).", "r²SCAN+rVV10 forces on displaced atoms in VASP, 3 runs (40 atoms): 914 to 1,493 s each on 32 vCPUs (AMD EPYC, Intel Xeon).", "r²SCAN+rVV10 relaxation under constant forces in VASP, 4 runs (40 atoms): 1,149 to 2,312 s each on 32 vCPUs (AMD EPYC, Intel Xeon).", "r²SCAN+rVV10 levels on a fine mesh in VASP (40 atoms): 1,103 s on 32 vCPUs (AMD EPYC).", "PBEsol relaxation under constant forces in VASP, 2 runs (40 atoms): 373 to 687 s each on 32 vCPUs (AMD EPYC).", "PBEsol levels on a fine mesh in VASP, 2 runs (40 atoms): 540 to 725 s each on 32 vCPUs (AMD EPYC, Intel Xeon).", "LDA relaxation in VASP (40 atoms): 497 s on 32 vCPUs (AMD EPYC).", "LDA forces on displaced atoms in VASP, 2 runs (40 atoms): 1,091 to 1,267 s each on 32 vCPUs (AMD EPYC, Intel Xeon).", "LDA permittivity and Born charges by perturbation theory in VASP (40 atoms): 2,780 s on 32 vCPUs (AMD EPYC).", "LDA relaxation under constant forces in VASP, 3 runs (40 atoms): 517 to 1,304 s each on 32 vCPUs (AMD EPYC).", "LDA levels on a fine mesh in VASP (40 atoms): 805 s on 32 vCPUs (AMD EPYC).", "HSE06 single point in VASP, 3 runs (20 to 40 atoms): 338 to 1,044 s each on 32 vCPUs (AMD EPYC).", "dielectric-dependent hybrid single point in VASP (40 atoms): 1,160 s on 32 vCPUs (AMD EPYC).", "PBEsol relaxation in VASP, 10 runs (20 atoms): 113 to 534 s each on 16 vCPUs (AMD EPYC, Intel Xeon).", "PBEsol forces on displaced atoms in VASP, 4 runs (20 atoms): 677 to 854 s each on 16 vCPUs (AMD EPYC).", "r²SCAN+rVV10 relaxation in VASP, 3 runs (20 atoms): 628 to 1,376 s each on 16 vCPUs (AMD EPYC, Intel Xeon).", "PBEsol permittivity and Born charges by perturbation theory in VASP, 3 runs (20 atoms): 588 to 1,120 s each on 16 vCPUs (AMD EPYC, Intel Xeon).", "r²SCAN+rVV10 forces on displaced atoms in VASP, 4 runs (20 atoms): 716 to 906 s each on 16 vCPUs (AMD EPYC).", "LDA relaxation in VASP, 4 runs (20 atoms): 174 to 500 s each on 16 vCPUs (AMD EPYC, Intel Xeon).", "LDA forces on displaced atoms in VASP, 2 runs (20 atoms): 547 to 559 s each on 16 vCPUs (AMD EPYC).", "PBEsol levels on a fine mesh in VASP, 2 runs (20 atoms): 246 to 291 s each on 16 vCPUs (AMD EPYC).", "r²SCAN+rVV10 relaxation under constant forces in VASP, 2 runs (20 atoms): 735 to 1,046 s each on 16 vCPUs (AMD EPYC).", "PBEsol relaxation under constant forces in VASP, 2 runs (20 atoms): 197 to 232 s each on 16 vCPUs (AMD EPYC).", "LDA permittivity and Born charges by perturbation theory in VASP (20 atoms): 540 s on 16 vCPUs (AMD EPYC).", "LDA relaxation under constant forces in VASP, 2 runs (20 atoms): 206 to 483 s each on 16 vCPUs (AMD EPYC)."]}